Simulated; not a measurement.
{"formula": "Ba2As2TeO9", "space_group": "P-1", "property": "band gap", "method": {"name": "HSE06, without phonons or spin–orbit coupling, but for the values that name the coupling", "program": "dft"}, "notes": ["The change that spin–orbit coupling makes to the gap is from HSE06 made self-consistent with it.", "Coordinates of k are in the reciprocal axes of the conventional cell."], "values": {"band_gap_eV": 5.14, "gap_type": "direct", "valence_top_at": "zone-boundary point k = (0.5, 0.5, 0)", "conduction_bottom_at": "zone-boundary point k = (0.5, 0.5, 0)", "least_direct_gap_eV": 5.14, "band_gap_with_spin_orbit_eV": 5.11, "least_direct_gap_with_spin_orbit_eV": 5.11}, "structure": {"cell": {"a": 7.175, "b": 7.499, "c": 9.146, "alpha": 77.16, "beta": 80.8, "gamma": 76.57}, "sites": [["Ba", "2i", 0.1126, 0.3818, 0.2388], ["Ba", "2i", 0.3691, 0.8032, 0.4171], ["As", "2i", 0.1393, 0.1203, 0.6448], ["As", "2i", 0.3736, 0.5158, 0.8154], ["Te", "2i", 0.357, 0.8912, 0.9547], ["O", "2i", 0.0499, 0.7028, 0.3456], ["O", "2i", 0.0728, 0.9142, 0.6722], ["O", "2i", 0.1817, 0.5233, 0.9424], ["O", "2i", 0.288, 0.1535, 0.4826], ["O", "2i", 0.2938, 0.1111, 0.779], ["O", "2i", 0.3319, 0.5139, 0.6416], ["O", "2i", 0.3809, 0.074, 0.0937], ["O", "2i", 0.4361, 0.6647, 0.1415], ["O", "2i", 0.4723, 0.7099, 0.8057]], "relaxed_in": "r²SCAN", "starting_structure": "a guess, made by putting other elements into another crystal's structure, and relaxing or resizing it with learned potentials"}, "ground_state": {"method": "r²SCAN", "program": "dft", "energy_above_hull_meV_per_atom": 0, "band_gap_eV": 4.28, "band_gap_with_spin_orbit_eV": 4.25, "magnetic_order": "none"}, "notes_on_the_results": {"on_the_method": {"known_error": "In our tests on crystals other than halides to which it gave 4 to 6 eV, HSE06 missed 14 measured band gaps by 0.4 eV on average, nearly always too narrow, and 28 edges of absorption by as much, either way."}}, "run_times": {"this_property": ["HSE06 single point with band energies, 2 runs (28 atoms, 12 k-points): 35 s (bands at 2 k-points) and 60 s (bands at 7 k-points) on 16 vCPUs (AMD EPYC).", "HSE06+SOC single point with band energies (28 atoms, 12 k-points, bands at 2 k-points): 9.2 min on 8 vCPUs (AMD EPYC).", "Together these used 99 vCPU-minutes."]}}